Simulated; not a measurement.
{"film": "amorphous In₂O₃", "defect": "a doubly ionised oxygen vacancy", "series": "Oxygen vacancies in whole cells of amorphous In–Ga–Zn oxides, from film to film", "method": "Plane-wave PAW DFT in our DFT code, at the one k-point (¼, ¼, ¼) and at the film's own fixed lattice. r²SCAN found the structures, with the middle of a smooth cutoff at 330 eV in the searches and then at 540 eV. HSE06, DD-PBE0 and HISS are single points at those structures, at 510 eV. DD-PBE0 has 1/ε∞ = 0.243 of exact exchange, by the film's calculated ε∞, and HISS is a double range-separated hybrid. An even number of electrons was relaxed without spin, and then tested for a lower magnetic state in r²SCAN, but not in the hybrids. \"HSE06, relaxed\" has each structure converged again in HSE06. The search alone was at the k-point (½, ½, ½). A site is named by the metals about its O in the perfect film. A vacancy's site is the O's place that is left over when all O are matched to those by the least movement. The vacancy was relaxed at every O, and again with each near O halfway into it. Further starts came from a learned potential, which relaxed nine hard shakes at every O, and annealed the 16 lowest sites for 16 ps at up to 900 K. The neutral vacancy was relaxed at every O and about the lowest ionised forms, with metals drawn together, but had no anneal of its own, which may raise the level. A neutral form counts only if it keeps its electrons, though one that gives them to the conduction band may lie lower. A minimum or a hop wasn't kept if its atoms that move over 0.5 Å (16 or more, for a neutral form) form a chain across the cell, and so join their own images. A glass can relax for good when it's disturbed. So at low or limiting minima the defect was undone and the film relaxed, and any gain of over 0.05 eV was added back there, and at each minimum that is nearer to that film than to the first. That test can miss a gain, so a low site may still owe some of its depth to one. It can also find a gain that a form hadn't taken, which puts that form too high. A vacancy's O was put back in its own place and in other holes, 24 of them for the lowest sites. Hops between those minima were then tried in rounds, the likeliest to carry the flow first, by nudged elastic bands, and each saddle was converged and relaxed down both sides. It gets the lesser of their gains, and lies no lower than either. A converged elastic band also joins its own ends, at its top, and a low one that failed to was run longer, with twice the images. A band can step over a narrow saddle or a gain, or pass through a minimum or a hop that spans the cell, and so may join its ends too low. A minimum's chain across the cell was counted from the first film. But once the search had ended, up to two refused minima of charge +2 were tested further, if they lay over 0.05 eV under the lowest and had no chain as counted from a film that had relaxed for good. Each was kept if it stayed that low after more tests for a gain, and also after allowing for its change against plain vacancies in a cell four times as large. A gain that those tests found was also added back at any kept minimum that is nearer to its film than to every earlier one. The long-range barrier is the top of the lowest way that was found from a site to its own periodic image, over the cell's lowest site, without the zero-point energy. The diffusivity D is that of one defect in equilibrium on the whole periodic network, as the mean of three axes. The search aims at the lowest way in any direction, so D is often that of one channel, which repeats from cell to cell. Rates are from harmonic transition-state theory with quantum modes and no thermal expansion, times Skodje and Truhlar's tunnelling factor for a parabolic barrier. A prefactor is one saddle's rate divided by exp(−barrier/kT), so it includes the zero-point energy, which the barrier leaves out. Every method's rate has r²SCAN's prefactor, in which any other mode within 15 cm⁻¹ of zero counts as 15. The modes are the whole cell's, at the search's settings. A site's share of the time includes its vibrations' free energy, and a rate from the lowest site counts only for that site's share. Only the sites and saddles that matter most were converged at 540 eV, and have their own hybrids and modes. The rest keep the search's energies, moved as those moved on average, though a hybrid can reorder them by a few tenths of an eV. A linear fit of ours, of the hybrids' energies to interatomic distances, then picked any further minima of charge +2 that a hybrid might put under the lowest, and up to three of those were converged too. One was passed over if it lay in another relaxed film, or if its own or a neighbour's undoing showed a gain in r²SCAN, or by that fit one of over half its depth in a hybrid. No value is the fit's. It also picked saddles to converge, where their assumed heights made a hybrid's way across seem too low or too high. A step's free energy is never taken as lower than that of either end. Where unconverged minima more than halved D in that way, the weightiest were converged too. A missed hop would make D too low, and a missed deeper site too high. A real film also has rarer and deeper sites than one cell, and other defects that trap, so fewer defects should move more slowly there. A formation energy has the Fermi level at the same method's conduction edge, with the atoms at rest, counts O from ½O₂ and H from ½H₂, and has Kumagai and Oba's correction for a charge's images, as the mean over the cell's converged structures at that charge. The level is the Fermi level at which the lowest forms that were found at the two charges tie, wherever they lie in the cell. It's counted from that edge, so one in the gap is negative. D is the vacancy's, as the net flow of O that it carries, and not a tracer's. D at the edge is for the Fermi level at the conduction edge, if the ionised vacancy freely becomes the cell's lowest neutral one, which is assumed not to move. That one's hops would raise it, and a lower neutral form would lower it. It leaves out the charge +1, and the change in vibrations between those two. In, Ga and Zn count as bonded to O within 2.65, 2.35 and 2.5 Å, and to H within 2.45, 2.2 and 2.25. A bond to O is broken or made if it passes that by 0.15 Å on both sides.", "film's_making": "The film is modelled by 7 cubic, periodic and stoichiometric cells of 180 atoms, with no surface and no hydrogen of their own. A learned potential cooled each from a melt, at 30 K/ps from 1,900 to 700 K, at no pressure. Most compositions were cooled more slowly, but those like this one then tend to crystallise. 5 more of this film's cells were dropped for beginning to crystallise. r²SCAN relaxed the cells to zero pressure, though a cube keeps a shear stress of about 1 GPa, and aged them: it put a vacancy (neutral, and +2) or a proton at each O, or a hydride beside each metal atom, relaxed, undid that and relaxed again, and kept any form that was over 0.04 eV lower with no O–O or metal–metal bond. A wider search can still find lower ones. A sputtered or ALD film isn't made so, and its structure may differ.", "known_errors": "An ionised vacancy's change fills much of so small a cell, so one cell's figures are rough. In six cells of different compositions, r²SCAN's search went on with more starts at every O, about 65% more hops and a longer anneal at 1,000 K. That found a lower way across in three, by 0.10 to 0.32 eV, and moved the barrier by 0.13 eV (root mean square; 9%) and D at 300 °C by 0.9 of a decade. In 12 cells the lowest site and the two weightiest saddles were converged again in a cell eight times as large, in r²SCAN at the lower cutoff and with no new search. The heights of 19 saddles moved by 0.27 eV (root mean square; 19% of the mean barrier), and by up to 0.8, while 5 didn't converge. None of those cells was of lowered density. A minimum that is nearer to several relaxed films than to the first takes the greatest of their gains, which may be too much. At the search's own sites every method takes r²SCAN's gain, which the lowest has in about a third of the cells. Some of a site's depth in a hybrid may be a gain of the film's that r²SCAN lacks. The remaining tests were of single hops in such films. At the full cutoff and with opposite finite differences, 12 hops' r²SCAN prefactors moved by 0.08 of a decade (root mean square; 20%), but the harmonic approximation itself wasn't tested. At the same structures, 31 r²SCAN barriers differed in VASP by 0.05 eV (root mean square; 6%). Against the RPA at the same structures, 36 barriers of defects with H were on average 12% lower in r²SCAN, and 7 to 8% in HSE06 and DD-PBE0, while HISS's scattered by 12%. For 24 of bare vacancies, the root mean square difference was 5% in HSE06 and DD-PBE0, 10% in r²SCAN and 14% in HISS.", "lab_check": "We found no measured barrier or rate that is known to be this defect's, so these values are unchecked. Models of films' anneals and transistors' drift that were built on like calculations have missed their tests against measurements.", "cell": {"name": "cell 7", "atoms": "In72 O108", "side_Å": 13.59, "film's_density_g/cm³": 6.77, "defects_per_cm³": "4e+20"}, "search": "729 relaxations and 630 tried hops gave 520 minima and 300 saddles that were kept. Of those, 3 sites and 13 tops were converged at 540 eV and kept, which in r²SCAN at 300 °C have 100% of the defect's time and 92% of the resistance. The main ones are given.", "lowest_sites": [{"site": "O 157 (In3)", "film's_change": {"furthest_move": "In by 1.40 Å", "move_over_0.5_Å": "3 In and 3 O", "bonds_broken": "4 In–O", "bonds_made": "5 In–O"}, "over_the_lowest_eV": {"r²SCAN": 0.0, "HSE06": 0.0, "DD-PBE0": 0.0, "HISS": 0.0, "HSE06, relaxed": 0.0}, "share_of_the_defect's_time_in_r²SCAN": {"100 °C": "100%", "400 °C": "97%"}}, {"site": "O 175 (In4)", "film's_change": {"furthest_move": "O by 1.56 Å", "move_over_0.5_Å": "10 O and 1 In", "bonds_broken": "5 In–O", "bonds_made": "6 In–O"}, "over_the_lowest_eV": {"r²SCAN": 0.28, "HSE06": 0.29, "DD-PBE0": 0.29, "HISS": 0.41, "HSE06, relaxed": 0.26}, "share_of_the_defect's_time_in_r²SCAN": {"100 °C": "0%", "400 °C": "1%"}, "notes": ["Converging it again in HSE06 moved an atom by 0.4 Å, to the same structure as another site, so the two count once in relaxed HSE06."]}], "lowest_way_across_in_r²SCAN": {"steps": 13, "sites": "O 151 (In4), O 164 (In3), O 173 (In3), O 147 (In3), O 175 (In4), O 147 (In3), O 123 (In3), O 110 (In4), O 151 (In4)"}, "limiting_steps": [{"step": "the film rearranges about the defect", "top": "a saddle", "sites": ["In4", "In4"], "O_moves_Å": 1.31, "film's_change": {"furthest_move": "O by 1.31 Å", "move_over_0.5_Å": "2 O", "bonds_broken": "2 In–O", "bonds_made": "4 In–O"}, "moving_O's_metals": "In at 2.20 Å (5 O), In at 2.25 Å (6 O)", "atoms_within_3.5_Å_of_the_moving_O_xyz": "O 0.00 0.00 0.00; In 0.03 0.85 -2.03; In 1.59 1.19 1.05; O -1.57 -0.79 -1.99; In -0.13 -2.36 -1.29; In -2.72 -0.07 -0.43; O 1.74 1.98 -1.02; In -1.28 1.69 2.11; O 0.26 2.82 1.11; O 1.30 -2.82 0.18; O 2.94 -0.55 0.94; In 1.60 -1.99 2.01; O -2.76 1.57 0.72", "imaginary_wavenumber_cm⁻¹": 77, "over_the_lowest_site_eV": {"r²SCAN": 1.59, "HSE06": 1.78, "DD-PBE0": 1.77, "HISS": 2.15, "HSE06, relaxed": 1.74}, "prefactor_from_r²SCAN's_lowest_site_THz": {"100 °C": 500.0, "200 °C": 440.0, "300 °C": 410.0, "400 °C": 390.0}, "share_of_the_network's_resistance_in_r²SCAN": {"100 °C": "82%", "400 °C": "73%"}, "sets_the_barrier_in": ["r²SCAN"]}, {"step": "O moves into the vacancy", "top": "a saddle", "sites": ["In4", "In3"], "O_moves_Å": 2.37, "film's_change": {"furthest_move": "O by 2.37 Å", "move_over_0.5_Å": "10 O and 2 In", "bonds_broken": "5 In–O", "bonds_made": "7 In–O"}, "moving_O's_metals": "In at 2.04 Å (5 O), In at 2.14 Å (5 O)", "atoms_within_3.5_Å_of_the_moving_O_xyz": "O 0.00 0.00 0.00; In 0.28 2.01 -0.20; In -1.91 -0.57 0.77; O -2.30 -1.14 -1.22; O -1.68 2.07 -1.26; O 1.35 2.02 1.69; O -1.14 -0.70 2.72; In 2.42 -1.19 -1.55; In 0.14 0.80 3.08; In -0.70 -2.05 -2.36", "imaginary_wavenumber_cm⁻¹": 62, "over_the_lowest_site_eV": {"r²SCAN": 1.6, "HSE06": 1.72, "DD-PBE0": 1.71, "HISS": 1.92, "HSE06, relaxed": 1.68}, "prefactor_from_r²SCAN's_lowest_site_THz": {"100 °C": 170.0, "200 °C": 150.0, "300 °C": 140.0, "400 °C": 130.0}, "share_of_the_network's_resistance_in_r²SCAN": {"100 °C": "9%", "400 °C": "7%"}}, {"step": "O moves into the vacancy", "top": "a saddle", "sites": ["In4", "In3"], "O_moves_Å": 1.62, "film's_change": {"furthest_move": "O by 1.62 Å", "move_over_0.5_Å": "5 O and 1 In", "bonds_broken": "4 In–O", "bonds_made": "4 In–O"}, "moving_O's_metals": "In at 1.98 Å (4 O), In at 2.08 Å (5 O)", "atoms_within_3.5_Å_of_the_moving_O_xyz": "O 0.00 0.00 0.00; In 1.38 -1.34 -0.46; In -1.92 0.67 0.45; O -1.29 2.02 -1.12; O -1.96 -0.53 2.15; O 2.50 -1.04 1.31; In 0.31 1.79 -2.54; O 0.44 -3.14 -0.19; In -0.40 -1.73 2.65; O 1.27 2.79 -1.11; O -1.49 2.37 1.79; In -0.25 3.34 0.30; O -3.36 0.01 -0.93", "imaginary_wavenumber_cm⁻¹": 130, "over_the_lowest_site_eV": {"r²SCAN": 1.7, "HSE06": 1.78, "DD-PBE0": 1.79, "HISS": 2.02, "HSE06, relaxed": 1.75}, "prefactor_from_r²SCAN's_lowest_site_THz": {"100 °C": 270.0, "200 °C": 260.0, "300 °C": 260.0, "400 °C": 250.0}, "share_of_the_network's_resistance_in_r²SCAN": {"100 °C": "1%", "400 °C": "4%"}}, {"step": "the film rearranges about the defect", "top": "a saddle", "sites": ["In4", "In3"], "O_moves_Å": 1.24, "film's_change": {"furthest_move": "O by 1.24 Å", "move_over_0.5_Å": "5 O and 2 In", "bonds_broken": "3 In–O", "bonds_made": "2 In–O"}, "moving_O's_metals": "In at 2.06 Å (4 O), In at 2.22 Å (5 O), In at 2.53 Å (5 O)", "atoms_within_3.5_Å_of_the_moving_O_xyz": "O 0.00 0.00 0.00; In -0.51 -0.38 1.96; In 1.86 0.80 -0.91; In -1.62 1.92 0.28; O 0.26 1.86 -1.94; In 1.24 -2.42 -0.42; O 2.85 0.44 0.93; In -1.10 0.60 -2.79; O -2.17 0.82 2.02; O 2.20 -1.18 -1.83; O -1.19 -2.27 1.79; O -2.46 1.65 -1.58; O 1.82 -2.35 1.58", "imaginary_wavenumber_cm⁻¹": 132, "over_the_lowest_site_eV": {"r²SCAN": 1.64, "HSE06": 1.56, "DD-PBE0": 1.57, "HISS": 1.61, "HSE06, relaxed": 1.53}, "prefactor_from_r²SCAN's_lowest_site_THz": {"100 °C": 16.0, "200 °C": 19.0, "300 °C": 20.0, "400 °C": 21.0}, "share_of_the_network's_resistance_in_r²SCAN": {"100 °C": "0%", "400 °C": "1%"}, "sets_the_barrier_in": ["HSE06", "DD-PBE0", "HISS", "HSE06, relaxed"]}], "long-range_barrier_eV": {"r²SCAN": 1.59, "HSE06": 1.56, "DD-PBE0": 1.57, "HISS": 1.61, "HSE06, relaxed": 1.53}, "its_range_across_methods": {"eV": 0.08, "percent_of_their_mean": 5}, "that_barrier_plus_the_lowest_site's_formation_energy_eV": {"r²SCAN": 2.51, "HSE06": 2.64, "DD-PBE0": 3.21, "HISS": 3.7, "HSE06, relaxed": 2.69}, "plainly_relaxed_vacancies_over_the_lowest_site_in_r²SCAN_eV": {"least": 0.57, "median": 1.68}, "level_(+2/0)_between_the_lowest_forms,_from_the_conduction_edge_eV": {"r²SCAN": 0.5, "HSE06": 0.4, "DD-PBE0": 0.11, "HISS": 0.14, "HSE06, relaxed": 0.34}, "diffusivity": {"100 °C": {"log10_of_D_in_cm²/s": {"r²SCAN": -20.6, "HSE06": -22.0, "DD-PBE0": -22.1, "HISS": -22.5, "HSE06, relaxed": -21.7}, "range_in_decades": 1.9, "log10_of_D_at_the_edge": "the same"}, "200 °C": {"log10_of_D_in_cm²/s": {"r²SCAN": -16.1, "HSE06": -17.4, "DD-PBE0": -17.4, "HISS": -17.9, "HSE06, relaxed": -17.1}, "range_in_decades": 1.8, "log10_of_D_at_the_edge": "the same"}, "300 °C": {"log10_of_D_in_cm²/s": {"r²SCAN": -13.2, "HSE06": -14.2, "DD-PBE0": -14.3, "HISS": -14.8, "HSE06, relaxed": -14.0}, "range_in_decades": 1.7, "log10_of_D_at_the_edge": "the same"}, "400 °C": {"log10_of_D_in_cm²/s": {"r²SCAN": -11.1, "HSE06": -12.0, "DD-PBE0": -12.1, "HISS": -12.7, "HSE06, relaxed": -11.8}, "range_in_decades": 1.6, "log10_of_D_at_the_edge": "the same"}}, "Arrhenius_fit_of_D": {"activation_energy_eV": {"r²SCAN": 1.58, "HSE06": 1.66, "DD-PBE0": 1.67, "HISS": 1.64, "HSE06, relaxed": 1.64}, "log10_of_D0_in_cm²/s": {"r²SCAN": 0.7, "HSE06": 0.4, "DD-PBE0": 0.4, "HISS": -0.4, "HSE06, relaxed": 0.4}}, "notes": ["The defect was undone at 45 minima of charge +2, and gains of up to 0.88 eV were added back at 52 of all 520. Without that, r²SCAN's barrier in the search would be 1.86 eV and not 1.59."], "run_times": ["rough r²SCAN relaxations of a search, in our DFT code, 9 runs (180 atoms): 34 to 309 s each on 8 vCPUs (AMD EPYC).", "rough r²SCAN searches for saddles, from guesses or nudged elastic bands, with their descents, in our DFT code, 5 runs (179 atoms): 63 to 137 s each on one H100.", "rough r²SCAN searches for saddles, from guesses or nudged elastic bands, with their descents, in our DFT code, 205 runs (179 atoms): 23 to 150 s each on one H200.", "rough r²SCAN relaxations of a search, in our DFT code, 163 runs (180 atoms): 8 to 39 s each on one H200.", "rough r²SCAN relaxations of a search, in our DFT code, 5 runs (180 atoms): 13 to 29 s each on one H100.", "rough r²SCAN nudged elastic bands with twice the images, and their saddles and descents, in our DFT code, 3 runs (179 atoms): 51 to 70 s each on one H200.", "r²SCAN relaxation and single point, in our DFT code, 3 runs (179 atoms): 15 s each on one H200.", "single points in HSE06, DD-PBE0, HISS, with the search for lower states, in our DFT code, 13 runs (179 atoms): 37 to 59 s each on one H200.", "HSE06 relaxation and single point, in our DFT code, 3 runs (179 atoms): 21 to 22 s each on one H200.", "the whole cell's rough r²SCAN force constants, by finite differences, in our DFT code, 13 runs (179 atoms): 137 to 193 s each on one H200.", "r²SCAN saddle search and single point, in our DFT code, 9 runs (179 atoms): 13 to 19 s each on one H200.", "HSE06 saddle search and single point, in our DFT code, 10 runs (179 atoms): 31 to 72 s each on one H200.", "r²SCAN saddle search and single point, in our DFT code (179 atoms): 18 s on one H100.", "the molecule O₂ in each method, in our DFT code (2 atoms): 53 s on one H200.", "r²SCAN saddle search and single point, in our DFT code, 3 runs (179 atoms): 328 to 573 s each on 8 vCPUs (AMD EPYC, Intel Xeon).", "single points in HSE06, DD-PBE0, HISS, with the search for lower states, in our DFT code, 3 runs (179 atoms): 46 to 50 s each on one H100.", "HSE06 saddle search and single point, in our DFT code, 3 runs (179 atoms): 42 to 80 s each on one H100.", "the whole cell's rough r²SCAN force constants, by finite differences, in our DFT code, 3 runs (179 atoms): 155 to 162 s each on one H100."]}